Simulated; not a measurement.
{"formula": "Ba3As2", "space_group": "I-42d", "property": "band gap", "method": {"name": "HSE06, without phonons or spin–orbit coupling, but for the values that name the coupling", "program": "dft", "known_error": "In our tests on 27 semiconductors to which it gave under 1 eV, HSE06 missed the measured gap by 0.2 eV on average."}, "notes": ["Whether the gap is direct is left open, since the calculated cell is nearly 3 copies of a smaller one, whose bands it folds together.", "In our tests on 16 gaps under 4 eV, HSE06 with the coupling was 0.2 eV narrower than measured on average, and it can be 1 eV narrower in an ionic crystal."], "structure": {"cell": {"a": 9.971, "c": 29.869}, "sites": [["Ba", "16e", 0.0645, 0.1852, 0.0655], ["Ba", "16e", 0.0701, 0.1879, 0.3912], ["Ba", "16e", 0.0846, 0.1614, 0.7321], ["As", "8c", 0, 0, 0.1652], ["As", "8d", 0.3787, 0.25, 0.125], ["As", "16e", 0.139, 0.2407, 0.2885]], "relaxed_in": "r²SCAN+rVV10", "starting_structure": "a guess, made by putting other elements into another crystal's structure, and relaxing or resizing it with learned potentials"}, "values": {"band_gap_eV": 0.56, "gap_type": null, "least_direct_gap_eV": null, "band_gap_with_spin_orbit_eV": 0.51}, "ground_state": {"method": "r²SCAN+rVV10", "program": "dft", "energy_above_hull_meV_per_atom": 0, "band_gap_eV": 0.28, "magnetic_order": "none"}, "notes_on_the_results": {"notes": ["The gap with spin–orbit coupling is HSE06's, less the 0.05 eV that the coupling takes from the gap in r²SCAN on this structure.", "The remaining notes are on the crystal's structure and ground state.", "An estimate puts this formula's other structure higher. It rests on a stored DFT result in the DFT code's r²SCAN, shifted by a fit to the scale of the DFT code's r²SCAN+rVV10. Only the shift depends on a structure that a learned potential relaxed."]}, "run_times": {"this_property": ["HSE06 single point (40 atoms, 9 k-points): 2.1 min on 32 vCPUs (Intel Xeon).", "HSE06 single point with band energies (40 atoms, 9 k-points, bands at 3 k-points): 2.9 min on 32 vCPUs (Intel Xeon).", "r²SCAN single point (40 atoms, 9 k-points): 77 s on 4 vCPUs (Intel Xeon).", "r²SCAN single point (40 atoms, 32 k-points): 45 s on 16 vCPUs (Intel Xeon).", "r²SCAN single point with band energies, 2 runs (40 atoms, 32 k-points): 20 s (bands at 3 k-points) and 3.5 min (bands at 29 k-points) on 16 vCPUs.", "r²SCAN+SOC single point with band energies (40 atoms, 16 k-points, with a search for the band edges over many further k-points): 16 min on 16 vCPUs (Intel Xeon).", "Together these used 8.3 vCPU-hours.", "Of these, the runs added for a study of the band edges with spin–orbit coupling (methods run: r²SCAN, r²SCAN+SOC) used 5.6 vCPU-hours.", "A calculation may also rest on runs that weren't added for it."]}}